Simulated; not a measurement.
{"material": "R3m ZrCl₂(0001) on Pmn2₁ Te₂SO₇(110)", "family": "junctions of semiconductors and insulators", "design": {"substrate": "Te2SO7", "film": "ZrCl2", "fit": 1}, "method": "One abrupt interface between two stoichiometric slabs in vacuum, at 0 K, with the film strained to the substrate. Indices are on the axes of each space group's standard setting. Each crystal was relaxed beforehand in r²SCAN+rVV10 in VASP. The learned potential PET-MAD ranked its faces and endings, and with D3 chose the arrangement, and but for magnetic metals and some other magnets set the film's thinning and inner displacements and each slab's far face, which DFT holds as they are. r²SCAN+rVV10 in our DFT code (PAW, 480 eV, dipole correction) relaxed up to 6 Å on each side of the interface, and the same atoms of each slab alone, for up to three pairs of endings. The values are those of the pair with the highest work of separation less the cost of its two cuts, which is the potential's less what the bare slabs gain in DFT. Band edges are those of the unstrained bulk crystals in HSE06, plus any spin–orbit shift from r²SCAN in VASP, lined up by the atoms' potentials in each slab's middle, and followed to the interface along any field there.", "check_against_measurements": {"summary": "The valence offsets were compared with published measurements on 103 pairs, whatever face was measured, and the conduction offsets on 40, many of them derived from measured gaps. They were 0.91 and 0.93 eV off (root mean square). Half of the valence offsets were within 0.38 eV, but 19 missed by over 1 eV, and the worst by 3.9 eV. Sorted afterwards, those with a face that is said to be made neutral by a partly filled plane, or with a warning of a field, did no better than predicting no change, and those with a gap of over 6 eV were about 1.2 eV off. The work and the dipole are unchecked. About a fifth of the library was added after this comparison: most of its magnets, ordered alloys and semimetals, every crystal of over 24 atoms, and those with Pr, Nd or a noble gas.", "properties": {"valence offset": {"bar": "missed, with a mean error in a change of 0.92 eV, against a bar of 0.35 and 1.76 for predicting no change", "least_change_taken_as_resolved": "0.95 eV"}, "conduction offset": {"bar": "missed, with a mean error in a change of 0.70 eV, against a bar of 0.35 and 1.42 for predicting no change", "least_change_taken_as_resolved": "0.95 eV"}}}, "known_limit": "Our DFT code often warns that a k-mesh, which is shifted off Γ, lacks the crystal's symmetry. For 107 bulk crystals with that warning, the HSE06 gaps were within 0.1 eV of VASP's. Its effect on the slabs is untested.", "warnings": ["Nothing tests how far the two crystals would react in time, or whether this interface could be grown. Other faces, endings or oxygen contents can give very different values."], "substrate": {"formula": "Te2SO7", "space_group": "Pmn2_1", "lattice_lengths_A": [8.824, 6.931, 4.598], "face": "(110)", "cells_in_the_ending": 1, "outer_planes_before_relaxing": "O₂, O at 0.5 Å, TeS at 1.0 Å, TeO₂ at 1.6 Å", "on_the_relaxed_bare_face": "each element's outermost atom lies at a depth of 0.0 Å for O, 0.9 Å for Te and 1.3 Å for S", "hse06_gap_eV": 4.83, "r2scan_rvv10_gap_without_spin_orbit_coupling_eV": 4.11, "spin_orbit_coupling_included": true, "bare_ionisation_energy_eV": 8.29, "bare_electron_affinity_eV": 3.47}, "film": {"formula": "ZrCl2", "space_group": "R3m", "lattice_lengths_A": [3.389, 3.389, 19.423], "face": "(0001)", "cells_in_the_ending": 1, "outer_planes_before_relaxing": "Cl, Zr at 1.7 Å", "on_the_relaxed_bare_face": "each element's outermost atom lies at a depth of 0.0 Å for Cl and 1.7 Å for Zr", "note": "The lattice lengths are the unstrained crystal's, and the bare levels the strained film's.", "hse06_gap_eV": 1.37, "r2scan_rvv10_gap_without_spin_orbit_coupling_eV": 1.02, "spin_orbit_coupling_included": true, "bare_ionisation_energy_eV": 4.42, "bare_electron_affinity_eV": 3.05}, "fit": "10 cells of ZrCl₂(0001) on 2 of Te₂SO₇(110), with [41-50] along [001], in 103.2 Å² and 280 atoms; the film is strained by +4.9% and −1.1% in the plane and −0.7% along its normal", "values": {"valence_offset_eV": 3.6, "conduction_offset_eV": 0.14, "work_of_separation_J_per_m2": 0.19, "shortest_distance_across_A": 3.01, "interface_dipole_eV": -0.27, "alignment": "between types I and II, as the two conduction edges are nearly level"}, "standard_errors": {}, "definitions": {"valence_offset_eV": "The film's valence edge less the substrate's.", "conduction_offset_eV": "The film's conduction edge less the substrate's.", "work_of_separation_J_per_m2": "The energy to part the interface into two relaxed slabs, with the film still strained.", "shortest_distance_across_A": "The shortest distance between an atom of the substrate and one of the film.", "interface_dipole_eV": "How far joining raises the film's levels against the substrate's, from where a common vacuum level puts them."}, "search": ["the learned potential PET-MAD, with D3's dispersion, relaxed 32 placings, and has a work of separation of 0.27 J/m² for this one", "Te₂SO₇ ends, before relaxing and in one cell of its face, in O₂, O at 0.5 Å, TeS at 1.0 Å, TeO₂ at 1.6 Å", "ZrCl₂ ends, before relaxing and in one cell of its face, in Cl, Zr at 1.7 Å"], "other_endings": [], "bonding": "shortest distance across 3.01 Å (Cl–O, the film's atom first); contacts within 1.17 times their covalent radii and 0.7 Å of both atoms' shortest: none", "structure": {"cell_A": [[-9.196, 0.0, 0.0], [-4.598, -11.221, 0.0], [0.0, 0.0, 60.48]], "symbols": "O O O Te S O Te O O O O O O Te O S Te O O O O O O Te S O Te O O O O O O Te O S Te O O O O O O Te S O Te O O O O O O Te O S Te O O O O O O Te S O Te O O O O O O Te O S Te O O O O O O Te S O Te O O O O O O Te O S Te O O O O O O Te S O Te O O O O O O Te O S Te O O O O O O Te S O Te O O O O O O Te O S Te O O O O O O Te S O Te O O O O O O Te O S Te O O O Cl Zr Cl Cl Zr Cl Cl Zr Cl Cl Zr Cl Cl Zr Cl Cl Zr Cl Cl Zr Cl Cl Zr Cl Cl Zr Cl Cl Zr Cl Cl Zr Cl Cl Zr Cl Cl Zr Cl Cl Zr Cl Cl Zr Cl Cl Zr Cl Cl Zr Cl Cl Zr Cl Cl Zr Cl Cl Zr Cl Cl Zr Cl Cl Zr Cl Cl Zr Cl Cl Zr Cl Cl Zr Cl Cl Zr Cl Cl Zr Cl Cl Zr Cl Cl Zr Cl Cl Zr Cl Cl Zr Cl Cl Zr Cl Cl Zr Cl Cl Zr Cl Cl Zr Cl Cl Zr Cl Cl Zr Cl Cl Zr Cl Cl Zr Cl Cl Zr Cl", "substrate_atoms": 160, "positions_from_the_learned_potential_A": [[-8.91, -9.98, 7.35], [-7.28, -7.36, 6.97], [-5.78, -0.67, 7.62], [-4.24, -7.47, 7.85], [-4.95, -10.87, 8.3], [-8.71, -5.57, 8.48], [-6.99, -2.29, 8.71], [-5.32, -3.22, 8.68], [-8.53, -0.36, 9.13], [-5.81, -10.05, 9.22], [-8.15, -8.13, 9.74], [-6.2, -6.71, 9.86], [-7.61, -3.67, 10.01], [-4.69, -4.6, 10.01], [-6.43, -1.37, 10.3], [-7.28, -7.26, 10.66], [-6.92, -10.83, 10.99], [-8.12, -6.18, 11.23], [-5.2, -10.78, 11.81], [-6.83, -8.14, 11.73], [-9.06, -3.22, 12.61], [-7.49, -0.61, 12.67], [-5.79, -5.15, 13.1], [-4.62, -0.53, 13.47], [-4.96, -4.06, 13.69], [-8.78, -9.99, 14.09], [-6.91, -6.75, 14.25], [-5.19, -7.55, 14.37], [-8.47, -4.68, 14.47], [-5.79, -3.23, 14.6], [-8.09, -1.28, 15.31], [-6.17, -11.05, 15.44], [-7.49, -8.18, 15.54], [-4.62, -8.97, 15.66], [-6.48, -5.74, 15.82], [-7.26, -0.44, 16.22], [-6.91, -3.97, 16.43], [-8.09, -10.58, 16.81], [-5.19, -3.9, 17.24], [-6.76, -1.29, 17.3], [-9.06, -7.5, 18.06], [-7.49, -4.89, 18.12], [-5.79, -9.43, 18.55], [-4.62, -4.82, 18.92], [-4.96, -8.34, 19.14], [-8.78, -3.05, 19.54], [-6.91, -11.03, 19.7], [-5.19, -0.61, 19.82], [-8.47, -8.96, 19.92], [-5.79, -7.51, 20.05], [-8.09, -5.56, 20.76], [-6.17, -4.11, 20.89], [-7.49, -1.24, 20.99], [-4.62, -2.03, 21.11], [-6.48, -10.02, 21.27], [-7.26, -4.72, 21.67], [-6.91, -8.25, 21.88], [-8.09, -3.64, 22.26], [-5.19, -8.18, 22.69], [-6.76, -5.57, 22.75], [-9.12, -0.6, 23.64], [-7.49, -9.23, 23.58], [-5.82, -2.59, 24.13], [-4.63, -9.16, 24.36], [-4.98, -1.52, 24.7], [-8.73, -7.4, 25.06], [-7.01, -4.19, 25.32], [-5.33, -5.13, 25.33], [-8.52, -2.06, 25.5], [-5.86, -0.65, 25.63], [-8.11, -9.93, 26.2], [-6.24, -8.41, 26.32], [-7.65, -5.54, 26.68], [-4.69, -6.48, 26.65], [-6.43, -3.22, 26.85], [-7.28, -9.1, 27.12], [-6.58, -1.32, 27.47], [-8.14, -8.05, 27.76], [-5.06, -1.45, 28.4], [-6.7, -9.95, 28.15], [-4.31, -9.98, 7.35], [-11.88, -7.36, 6.97], [-1.18, -0.67, 7.62], [-8.84, -7.47, 7.85], [-9.54, -10.87, 8.3], [-4.12, -5.57, 8.48], [-2.39, -2.29, 8.71], [-9.92, -3.22, 8.68], [-3.94, -0.36, 9.13], [-10.41, -10.05, 9.22], [-3.56, -8.13, 9.74], [-10.8, -6.71, 9.86], [-3.02, -3.67, 10.01], [-9.29, -4.6, 10.01], [-1.83, -1.37, 10.3], [-11.87, -7.26, 10.66], [-11.52, -10.83, 10.99], [-3.52, -6.18, 11.23], [-9.8, -10.78, 11.81], [-11.42, -8.14, 11.73], [-4.46, -3.22, 12.61], [-2.9, -0.61, 12.67], [-10.39, -5.15, 13.1], [-9.21, -0.53, 13.47], [-9.56, -4.06, 13.69], [-4.18, -9.99, 14.09], [-11.51, -6.75, 14.25], [-9.79, -7.55, 14.37], [-3.88, -4.68, 14.47], [-10.39, -3.23, 14.6], [-3.5, -1.28, 15.31], [-10.77, -11.05, 15.44], [-12.09, -8.18, 15.54], [-9.21, -8.97, 15.66], [-11.08, -5.74, 15.82], [-2.66, -0.44, 16.22], [-2.32, -3.97, 16.43], [-12.69, -10.58, 16.81], [-9.79, -3.9, 17.24], [-2.16, -1.29, 17.3], [-4.46, -7.5, 18.06], [-2.9, -4.89, 18.12], [-10.39, -9.43, 18.55], [-9.21, -4.82, 18.92], [-9.56, -8.34, 19.14], [-4.18, -3.05, 19.54], [-11.51, -11.03, 19.7], [-0.6, -0.61, 19.82], [-3.88, -8.96, 19.92], [-10.39, -7.51, 20.05], [-3.5, -5.56, 20.76], [-10.77, -4.11, 20.89], [-2.9, -1.24, 20.99], [-9.21, -2.03, 21.11], [-11.08, -10.02, 21.27], [-2.66, -4.72, 21.67], [-11.51, -8.25, 21.88], [-3.5, -3.64, 22.26], [-9.79, -8.18, 22.69], [-11.36, -5.57, 22.75], [-4.52, -0.62, 23.66], [-12.1, -9.23, 23.57], [-1.24, -2.57, 24.11], [-9.22, -9.16, 24.36], [-9.58, -1.5, 24.69], [-4.13, -7.41, 25.08], [-2.39, -4.16, 25.31], [-9.92, -5.09, 25.31], [-3.91, -2.08, 25.52], [-1.28, -0.62, 25.6], [-12.71, -9.94, 26.17], [-10.84, -8.41, 26.23], [-3.03, -5.53, 26.68], [-9.32, -6.48, 26.63], [-1.81, -3.18, 26.85], [-11.83, -9.13, 27.07], [-1.99, -1.28, 27.45], [-3.45, -8.12, 27.8], [-9.64, -1.31, 28.36], [-11.16, -10.04, 28.0], [-1.17, -2.7, 53.51], [-3.14, -2.31, 51.81], [-1.17, -2.7, 50.12], [-3.13, -2.3, 47.09], [-2.35, -4.15, 45.4], [-9.57, -4.55, 43.71], [-2.36, -4.17, 40.66], [-1.12, -2.66, 38.97], [-2.37, -4.17, 37.28], [-1.14, -2.66, 34.25], [-3.12, -2.25, 32.55], [-1.14, -2.67, 30.89], [-3.92, -0.45, 53.51], [-5.9, -0.06, 51.81], [-3.93, -0.46, 50.12], [-5.89, -0.05, 47.09], [-5.11, -1.91, 45.4], [-3.13, -2.3, 43.71], [-5.12, -1.92, 40.66], [-3.88, -0.41, 38.97], [-5.12, -1.93, 37.28], [-3.89, -0.41, 34.26], [-5.87, -0.01, 32.55], [-3.88, -0.39, 30.89], [-7.14, -1.58, 53.51], [-9.12, -1.19, 51.81], [-7.14, -1.58, 50.12], [-9.11, -1.18, 47.09], [-8.32, -3.03, 45.4], [-6.35, -3.42, 43.71], [-8.34, -3.05, 40.66], [-7.1, -1.53, 38.97], [-8.34, -3.05, 37.28], [-7.11, -1.53, 34.25], [-9.1, -1.14, 32.56], [-7.14, -1.51, 30.87], [-8.06, -8.31, 53.51], [-10.04, -7.92, 51.81], [-8.06, -8.31, 50.12], [-10.03, -7.91, 47.09], [-9.24, -9.76, 45.4], [-7.27, -10.16, 43.71], [-9.26, -9.78, 40.66], [-8.02, -8.27, 38.97], [-9.26, -9.78, 37.28], [-8.02, -8.25, 34.25], [-10.0, -7.87, 32.56], [-8.03, -8.27, 30.88], [-11.28, -9.43, 53.51], [-4.06, -9.04, 51.81], [-11.28, -9.43, 50.12], [-4.05, -9.03, 47.09], [-12.46, -10.88, 45.4], [-5.89, -0.06, 43.71], [-12.48, -10.9, 40.66], [-11.24, -9.39, 38.97], [-12.48, -10.9, 37.28], [-11.25, -9.38, 34.26], [-4.03, -8.99, 32.55], [-11.25, -9.38, 30.89], [-5.3, -10.55, 53.51], [-7.28, -10.16, 51.81], [-5.3, -10.55, 50.12], [-7.27, -10.15, 47.09], [-1.89, -0.79, 45.4], [-9.11, -1.18, 43.71], [-1.9, -0.8, 40.66], [-5.26, -10.51, 38.97], [-1.91, -0.81, 37.28], [-5.27, -10.5, 34.26], [-7.24, -10.11, 32.56], [-5.26, -10.51, 30.88], [-10.82, -6.06, 53.51], [-3.6, -5.67, 51.81], [-10.82, -6.07, 50.12], [-3.59, -5.66, 47.09], [-12.0, -7.52, 45.4], [-10.03, -7.91, 43.71], [-12.02, -7.53, 40.66], [-10.78, -6.02, 38.97], [-12.02, -7.54, 37.28], [-10.8, -6.02, 34.24], [-3.58, -5.62, 32.53], [-10.79, -6.03, 30.84], [-4.84, -7.19, 53.51], [-6.82, -6.8, 51.81], [-4.85, -7.19, 50.12], [-6.81, -6.79, 47.09], [-6.03, -8.64, 45.4], [-4.05, -9.03, 43.71], [-6.04, -8.66, 40.66], [-4.8, -7.14, 38.97], [-6.04, -8.66, 37.28], [-4.81, -7.13, 34.24], [-6.79, -6.75, 32.54], [-4.82, -7.15, 30.84], [-4.38, -3.82, 53.51], [-6.36, -3.43, 51.81], [-4.39, -3.82, 50.12], [-6.35, -3.42, 47.09], [-5.57, -5.27, 45.4], [-3.59, -5.67, 43.71], [-5.58, -5.29, 40.66], [-4.34, -3.78, 38.97], [-5.58, -5.29, 37.28], [-4.36, -3.78, 34.23], [-6.33, -3.37, 32.53], [-4.35, -3.76, 30.84], [-7.6, -4.94, 53.51], [-9.58, -4.55, 51.81], [-7.6, -4.94, 50.12], [-9.57, -4.54, 47.09], [-8.78, -6.4, 45.4], [-6.81, -6.79, 43.71], [-8.8, -6.41, 40.66], [-7.56, -4.9, 38.97], [-8.8, -6.42, 37.28], [-7.57, -4.89, 34.24], [-9.55, -4.51, 32.55], [-7.57, -4.89, 30.84]], "relaxed_positions_A": [[-8.91, -9.98, 7.35], [-7.28, -7.36, 6.97], [-5.78, -0.67, 7.62], [-4.24, -7.47, 7.85], [-4.95, -10.87, 8.3], [-8.71, -5.57, 8.48], [-6.99, -2.29, 8.71], [-5.32, -3.22, 8.68], [-8.53, -0.36, 9.13], [-5.81, -10.05, 9.22], [-8.15, -8.13, 9.74], [-6.2, -6.71, 9.86], [-7.61, -3.67, 10.01], [-4.69, -4.6, 10.01], [-6.43, -1.37, 10.3], [-7.28, -7.26, 10.66], [-6.92, -10.83, 10.99], [-8.12, -6.18, 11.23], [-5.2, -10.78, 11.81], [-6.83, -8.14, 11.73], [-9.06, -3.22, 12.61], [-7.49, -0.61, 12.67], [-5.79, -5.15, 13.1], [-4.62, -0.53, 13.47], [-4.96, -4.06, 13.69], [-8.78, -9.99, 14.09], [-6.91, -6.75, 14.25], [-5.19, -7.55, 14.37], [-8.47, -4.68, 14.47], [-5.79, -3.23, 14.6], [-8.09, -1.28, 15.31], [-6.17, -11.05, 15.44], [-7.49, -8.18, 15.54], [-4.62, -8.97, 15.66], [-6.48, -5.74, 15.82], [-7.26, -0.44, 16.22], [-6.91, -3.97, 16.43], [-8.09, -10.58, 16.81], [-5.19, -3.9, 17.24], [-6.76, -1.29, 17.3], [-9.06, -7.5, 18.06], [-7.49, -4.89, 18.12], [-5.79, -9.43, 18.55], [-4.62, -4.82, 18.92], [-4.96, -8.34, 19.14], [-8.78, -3.05, 19.54], [-6.91, -11.03, 19.7], [-5.19, -0.61, 19.82], [-8.47, -8.96, 19.92], [-5.79, -7.51, 20.05], [-8.09, -5.56, 20.76], [-6.17, -4.11, 20.89], [-7.49, -1.24, 20.99], [-4.62, -2.03, 21.11], [-6.48, -10.02, 21.27], [-7.26, -4.72, 21.67], [-6.91, -8.25, 21.88], [-8.09, -3.64, 22.26], [-5.19, -8.18, 22.69], [-6.76, -5.57, 22.75], [-9.13, -0.61, 23.6], [-7.5, -9.22, 23.55], [-5.8, -2.61, 24.11], [-4.62, -9.15, 24.36], [-4.97, -1.52, 24.68], [-8.75, -7.4, 25.04], [-6.99, -4.19, 25.34], [-5.31, -5.11, 25.36], [-8.5, -2.06, 25.47], [-5.86, -0.66, 25.6], [-8.1, -9.94, 26.14], [-6.24, -8.39, 26.24], [-7.62, -5.56, 26.67], [-4.68, -6.48, 26.65], [-6.44, -3.21, 26.86], [-7.26, -9.11, 27.06], [-6.53, -1.32, 27.49], [-8.12, -8.09, 27.72], [-4.95, -1.43, 28.29], [-6.64, -9.98, 28.04], [-4.31, -9.98, 7.35], [-11.88, -7.36, 6.97], [-1.18, -0.67, 7.62], [-8.84, -7.47, 7.85], [-9.54, -10.87, 8.3], [-4.12, -5.57, 8.48], [-2.39, -2.29, 8.71], [-9.92, -3.22, 8.68], [-3.94, -0.36, 9.13], [-10.41, -10.05, 9.22], [-3.56, -8.13, 9.74], [-10.8, -6.71, 9.86], [-3.02, -3.67, 10.01], [-9.29, -4.6, 10.01], [-1.83, -1.37, 10.3], [-11.87, -7.26, 10.66], [-11.52, -10.83, 10.99], [-3.52, -6.18, 11.23], [-9.8, -10.78, 11.81], [-11.42, -8.14, 11.73], [-4.46, -3.22, 12.61], [-2.9, -0.61, 12.67], [-10.39, -5.15, 13.1], [-9.21, -0.53, 13.47], [-9.56, -4.06, 13.69], [-4.18, -9.99, 14.09], [-11.51, -6.75, 14.25], [-9.79, -7.55, 14.37], [-3.88, -4.68, 14.47], [-10.39, -3.23, 14.6], [-3.5, -1.28, 15.31], [-10.77, -11.05, 15.44], [-12.09, -8.18, 15.54], [-9.21, -8.97, 15.66], [-11.08, -5.74, 15.82], [-2.66, -0.44, 16.22], [-2.32, -3.97, 16.43], [-12.69, -10.58, 16.81], [-9.79, -3.9, 17.24], [-2.16, -1.29, 17.3], [-4.46, -7.5, 18.06], [-2.9, -4.89, 18.12], [-10.39, -9.43, 18.55], [-9.21, -4.82, 18.92], [-9.56, -8.34, 19.14], [-4.18, -3.05, 19.54], [-11.51, -11.03, 19.7], [-0.6, -0.61, 19.82], [-3.88, -8.96, 19.92], [-10.39, -7.51, 20.05], [-3.5, -5.56, 20.76], [-10.77, -4.11, 20.89], [-2.9, -1.24, 20.99], [-9.21, -2.03, 21.11], [-11.08, -10.02, 21.27], [-2.66, -4.72, 21.67], [-11.51, -8.25, 21.88], [-3.5, -3.64, 22.26], [-9.79, -8.18, 22.69], [-11.36, -5.57, 22.75], [-4.52, -0.64, 23.61], [-12.11, -9.22, 23.54], [-1.22, -2.6, 24.1], [-9.22, -9.15, 24.36], [-9.58, -1.51, 24.66], [-4.16, -7.4, 25.06], [-2.38, -4.17, 25.34], [-9.91, -5.09, 25.35], [-3.89, -2.07, 25.5], [-1.28, -0.64, 25.57], [-12.7, -9.94, 26.12], [-10.84, -8.38, 26.17], [-3.02, -5.55, 26.67], [-9.29, -6.49, 26.63], [-1.8, -3.19, 26.86], [-11.82, -9.13, 27.03], [-1.92, -1.3, 27.46], [-3.45, -8.13, 27.75], [-9.53, -1.33, 28.25], [-11.13, -10.03, 27.93], [-1.23, -2.74, 53.49], [-3.2, -2.36, 51.79], [-1.23, -2.75, 50.1], [-3.19, -2.35, 47.08], [-2.41, -4.2, 45.38], [-9.63, -4.59, 43.69], [-2.43, -4.22, 40.65], [-1.18, -2.7, 38.96], [-2.43, -4.22, 37.26], [-1.13, -2.66, 34.25], [-3.11, -2.26, 32.57], [-1.14, -2.66, 30.9], [-3.99, -0.5, 53.49], [-5.96, -0.11, 51.79], [-3.99, -0.5, 50.1], [-5.95, -0.1, 47.08], [-5.17, -1.96, 45.38], [-3.19, -2.35, 43.69], [-5.19, -1.97, 40.65], [-3.94, -0.46, 38.96], [-5.19, -1.98, 37.26], [-3.89, -0.41, 34.26], [-5.86, -0.01, 32.57], [-3.87, -0.39, 30.9], [-7.21, -1.62, 53.49], [-9.18, -1.23, 51.79], [-7.21, -1.62, 50.1], [-9.17, -1.22, 47.08], [-8.39, -3.08, 45.38], [-6.41, -3.47, 43.69], [-8.4, -3.09, 40.65], [-7.16, -1.58, 38.96], [-8.4, -3.1, 37.26], [-7.11, -1.54, 34.24], [-9.09, -1.14, 32.57], [-7.13, -1.52, 30.87], [-8.13, -8.36, 53.49], [-10.1, -7.97, 51.79], [-8.13, -8.36, 50.1], [-10.09, -7.96, 47.08], [-9.31, -9.81, 45.38], [-7.33, -10.2, 43.69], [-9.32, -9.83, 40.65], [-8.08, -8.31, 38.96], [-9.32, -9.83, 37.26], [-8.03, -8.25, 34.26], [-10.0, -7.87, 32.57], [-8.03, -8.27, 30.89], [-11.34, -9.48, 53.49], [-4.12, -9.09, 51.79], [-11.34, -9.48, 50.1], [-4.11, -9.08, 47.08], [-12.53, -10.93, 45.38], [-5.95, -0.1, 43.69], [-12.54, -10.95, 40.65], [-11.3, -9.44, 38.96], [-12.54, -10.95, 37.26], [-11.25, -9.38, 34.26], [-4.03, -8.99, 32.57], [-11.25, -9.38, 30.91], [-5.37, -10.6, 53.49], [-7.34, -10.21, 51.79], [-5.37, -10.6, 50.1], [-7.33, -10.2, 47.08], [-1.95, -0.83, 45.38], [-9.17, -1.23, 43.69], [-1.97, -0.85, 40.65], [-5.32, -10.56, 38.96], [-1.97, -0.85, 37.26], [-5.26, -10.5, 34.26], [-7.24, -10.11, 32.58], [-5.26, -10.51, 30.9], [-10.88, -6.11, 53.49], [-3.66, -5.72, 51.79], [-10.88, -6.11, 50.1], [-3.65, -5.71, 47.08], [-12.07, -7.57, 45.38], [-10.09, -7.96, 43.69], [-12.08, -7.58, 40.65], [-10.84, -6.07, 38.96], [-12.08, -7.59, 37.26], [-10.79, -6.02, 34.25], [-3.57, -5.62, 32.55], [-10.78, -6.02, 30.85], [-4.91, -7.23, 53.49], [-6.88, -6.84, 51.79], [-4.91, -7.23, 50.1], [-6.87, -6.83, 47.08], [-6.09, -8.69, 45.38], [-4.11, -9.08, 43.69], [-6.1, -8.7, 40.65], [-4.86, -7.19, 38.96], [-6.11, -8.71, 37.26], [-4.81, -7.13, 34.24], [-6.79, -6.74, 32.56], [-4.81, -7.14, 30.86], [-4.45, -3.87, 53.49], [-6.42, -3.48, 51.79], [-4.45, -3.87, 50.1], [-6.41, -3.47, 47.08], [-5.63, -5.32, 45.38], [-3.65, -5.72, 43.69], [-5.64, -5.34, 40.65], [-4.4, -3.83, 38.96], [-5.65, -5.34, 37.26], [-4.36, -3.78, 34.24], [-6.33, -3.38, 32.55], [-4.35, -3.77, 30.85], [-7.67, -4.99, 53.49], [-9.64, -4.6, 51.79], [-7.67, -4.99, 50.1], [-9.63, -4.59, 47.08], [-8.85, -6.44, 45.38], [-6.87, -6.84, 43.69], [-8.86, -6.46, 40.65], [-7.62, -4.95, 38.96], [-8.86, -6.46, 37.26], [-7.57, -4.89, 34.24], [-9.55, -4.51, 32.56], [-7.57, -4.9, 30.85]], "largest_force_eV_per_A": 0.221}, "run_times": ["structure search with the learned potential PET-MAD and D3 (280 atoms): 1,433 s on 16 vCPUs (AMD EPYC).", "r²SCAN+rVV10 potentials and edges of a bulk crystal in our DFT code, 2 runs (3 to 20 atoms): 5 to 8 s each on 16 vCPUs (AMD EPYC).", "HSE06 band edges of a bulk crystal in our DFT code, 2 runs (3 to 20 atoms): 12 to 15 s each on 16 vCPUs (Intel Xeon).", "r²SCAN+rVV10 relaxation of a slab in our DFT code, 3 runs (120 to 280 atoms): 124 to 2,831 s each on 16 vCPUs (Intel Xeon).", "r²SCAN+rVV10 single point of a slab in our DFT code (280 atoms): 514 s on 60 vCPUs (Intel Xeon).", "r²SCAN+rVV10 single point of a slab in our DFT code, 2 runs (120 to 160 atoms): 107 to 175 s each on 16 vCPUs (Intel Xeon)."]}